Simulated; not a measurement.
{"material": "amorphous Si₆₉La₁₃Y₁₂Sc₆ oxide", "family": "silicate, aluminate and oxynitride glasses", "design": {"Al": 0, "Mg": 0, "Sr": 0, "La": 13, "Y": 12, "Sc": 6, "Ta": 0, "Ti": 0, "nitrogen": 0}, "nominal_atomic_percent": {"Si": 24.25, "La": 4.57, "Y": 4.22, "Sc": 2.11, "O": 64.85}, "method": "One small cell of this glass, which a learned potential quenched from the melt. r²SCAN in the DFT code relaxed the atoms without spin, in a cell whose volume the potential had set, and HSE06 was run on the result. A gap lies between a cell's highest filled and lowest empty levels at Γ, so tail and defect states count. The formation energy is from the elements' crystals and O₂ and N₂ molecules, with no correction. The quench is many orders of magnitude faster than any real melt's, and the glass has no hydrogen or pores, so a deposited film may be denser or lighter. This composition may crystallise or unmix when it is really melted.", "check_against_measurements": "None of these values has been checked against measurements.", "atoms_in_the_cell": {"La": 4, "O": 50, "Sc": 1, "Si": 19, "Y": 3}, "shows_crystalline_order": false, "formation_energy_ev_per_atom": -3.156, "r2scan_gap_ev": 4.793, "hse06_gap_ev": 6.056, "relaxation": {"converged": true, "steps": 14, "energy_change_ev": -0.12, "largest_force_left_ev_per_angstrom": 0.05}, "structure_from_the_learned_potential": {"cubic_cell_side_angstrom": 10.414, "positions_angstrom": {"La": [[2.404, 0.006, 2.26], [1.485, 5.486, 6.626], [3.218, 6.801, 0.573], [9.147, 2.013, 9.391]], "O": [[9.037, 8.952, 1.055], [7.602, 7.47, 9.064], [9.676, 8.94, 5.201], [1.099, 2.582, 2.1], [5.394, 1.988, 1.651], [1.395, 8.49, 1.283], [9.421, 2.571, 3.842], [6.775, 8.061, 2.527], [9.899, 7.38, 2.77], [6.994, 3.055, 10.034], [3.709, 4.244, 4.476], [0.474, 2.386, 7.688], [5.954, 5.484, 5.0], [8.662, 10.038, 7.778], [4.719, 8.71, 4.258], [4.593, 6.451, 2.978], [7.381, 1.898, 7.751], [2.377, 2.463, 5.764], [0.945, 7.924, 6.825], [0.382, 5.798, 4.769], [7.983, 3.863, 5.744], [3.693, 9.159, 6.551], [4.375, 1.664, 4.043], [4.549, 9.823, 8.913], [1.982, 5.899, 9.086], [4.321, 8.733, 1.7], [4.82, 1.954, 9.473], [3.509, 6.674, 5.351], [8.076, 1.074, 5.465], [9.176, 1.859, 1.223], [10.301, 4.855, 2.337], [6.67, 0.213, 3.168], [6.866, 0.447, 10.399], [8.296, 5.592, 3.807], [2.82, 0.583, 0.178], [0.345, 4.143, 10.335], [6.753, 2.743, 3.824], [2.395, 4.893, 1.461], [5.394, 7.001, 10.165], [7.98, 6.555, 6.235], [4.901, 2.882, 6.454], [10.285, 6.747, 0.137], [6.104, 5.214, 8.239], [2.03, 8.821, 4.584], [6.186, 10.102, 6.767], [5.45, 7.686, 7.62], [1.095, 0.206, 6.204], [0.067, 0.309, 2.956], [2.812, 1.147, 7.973], [10.039, 5.682, 8.141]], "Sc": [[5.952, 3.286, 8.1]], "Si": [[10.074, 1.832, 2.535], [6.17, 6.722, 8.741], [0.782, 9.111, 5.709], [6.099, 1.843, 0.183], [7.559, 5.4, 5.245], [10.286, 7.937, 1.252], [5.831, 1.566, 3.179], [5.022, 9.221, 7.475], [4.488, 5.658, 4.426], [0.433, 5.607, 9.529], [5.21, 8.027, 2.855], [3.662, 0.768, 9.265], [3.473, 8.329, 5.205], [1.013, 4.116, 1.476], [1.617, 1.553, 6.945], [8.078, 2.563, 4.748], [3.906, 2.762, 5.217], [7.6, 0.508, 6.954], [9.856, 5.88, 3.48]], "Y": [[6.901, 8.757, 0.37], [8.552, 9.457, 3.376], [9.116, 7.789, 7.422]]}}, "structure_relaxed_by_dft": {"cubic_cell_side_angstrom": 10.414, "positions_angstrom": {"La": [[2.448, 10.4, 2.264], [1.325, 5.146, 6.651], [3.198, 6.816, 0.513], [9.157, 2.181, 9.41]], "O": [[9.057, 8.903, 1.099], [7.638, 7.43, 9.141], [9.668, 8.959, 5.207], [1.101, 2.579, 2.104], [5.403, 1.956, 1.623], [1.427, 8.507, 1.296], [9.404, 2.543, 3.813], [6.763, 8.039, 2.601], [10.0, 7.345, 2.797], [6.981, 3.06, 10.042], [3.758, 4.209, 4.419], [0.612, 2.692, 7.461], [5.939, 5.529, 5.031], [8.642, 10.045, 7.725], [4.634, 8.711, 4.243], [4.569, 6.455, 2.982], [7.435, 1.954, 7.774], [2.452, 2.357, 5.619], [0.876, 7.963, 6.916], [0.336, 5.688, 4.793], [7.993, 3.896, 5.701], [3.692, 9.11, 6.575], [4.447, 1.618, 4.008], [4.474, 9.828, 8.909], [1.994, 5.818, 9.074], [4.371, 8.745, 1.672], [4.817, 1.953, 9.453], [3.48, 6.631, 5.362], [8.033, 1.12, 5.472], [9.184, 1.837, 1.193], [10.231, 4.803, 2.339], [6.747, 0.228, 3.127], [6.839, 0.416, 10.365], [8.266, 5.665, 3.8], [2.795, 0.622, 0.175], [0.347, 4.117, 10.353], [6.76, 2.771, 3.777], [2.354, 4.941, 1.485], [5.386, 7.02, 10.156], [7.983, 6.556, 6.262], [4.916, 2.888, 6.43], [10.37, 6.748, 0.146], [6.091, 5.22, 8.26], [1.995, 8.827, 4.655], [6.135, 10.208, 6.82], [5.55, 7.736, 7.643], [1.014, 0.232, 6.295], [0.086, 0.305, 2.929], [2.767, 1.227, 7.981], [10.001, 5.595, 8.193]], "Sc": [[5.959, 3.29, 8.086]], "Si": [[10.078, 1.816, 2.511], [6.203, 6.724, 8.771], [0.754, 9.116, 5.781], [6.1, 1.817, 0.157], [7.55, 5.435, 5.243], [10.33, 7.918, 1.28], [5.887, 1.564, 3.134], [5.022, 9.239, 7.491], [4.476, 5.654, 4.422], [0.459, 5.579, 9.543], [5.184, 8.022, 2.869], [3.635, 0.792, 9.254], [3.428, 8.282, 5.235], [1.006, 4.116, 1.5], [1.644, 1.612, 6.863], [8.067, 2.585, 4.725], [3.979, 2.733, 5.153], [7.585, 0.559, 6.963], [9.842, 5.854, 3.489]], "Y": [[6.885, 8.738, 0.426], [8.572, 9.417, 3.385], [9.104, 7.81, 7.47]]}}, "run_times": ["a learned potential's quench at 7 K/ps in LAMMPS, 4 melts to a run, 4 runs (401 atoms): 4,304 to 4,584 s each on 4 vCPUs (AMD EPYC).", "a learned potential's quench of 6 small cells in LAMMPS (77 atoms): 239 s on 4 vCPUs (AMD EPYC).", "r²SCAN relaxation, 6 runs (77 to 82 atoms): 22 to 65 s each on 16 vCPUs (AMD EPYC).", "r²SCAN single point, 6 runs (77 to 82 atoms): 7 to 12 s each on 16 vCPUs (AMD EPYC, Intel Xeon).", "HSE06 single point, 6 runs (77 to 82 atoms): 19 to 25 s each on 16 vCPUs (AMD EPYC, Intel Xeon)."]}